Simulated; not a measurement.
{"property": "segregation of a dopant, solute or vacancy to a planar fault", "host": "GaN", "host_structure": "wurtzite", "fault": "prismatic stacking fault on (1 1 -2 0), with a shift of 1/2[1 -1 0 1]", "guest": "As on a site of N, neutral", "series": ["Guests on sites of N at the prismatic stacking fault on (1 1 -2 0), with a shift of 1/2[1 -1 0 1] in wurtzite GaN"], "definition": "A segregation energy is that of the cell with the guest at a site, less that with it at the reference, 12.0 Å from the fault's middle. A negative one means that the fault binds the guest. The record is for this charge alone, which needn't be the stable one.", "method": "r²SCAN, with plane waves and PAW, in a fixed periodic cell of 240 sites, in which the faults lie 24 Å apart and the guest 10.4 Å from its images. The learned potential PET-MAD, which knows no charge, relaxed 24 starts, with the guest or its neighbours pushed off each site. r²SCAN relaxed every atom, from each ideal site and from a form off it, shaken and without symmetry. The plane waves faded out smoothly about a cutoff of 510 eV, with Gaussian smearing of 0.01 eV, and energies are taken to zero width. The k-mesh was 2×2×1, shifted off Γ. The DFT code's search for lower electronic states ran on each final structure, and included magnetic ones. HSE06 and PBEsol repeated the main sites as single points on r²SCAN's structures, at 480 and 480 eV. The structures were scaled by 1.000 for PBEsol, which brings the pure host to that functional's own volume. There is no spin–orbit coupling, and no vibration or temperature. Neighbours are listed out to 2.37 Å, or to 1.22 times the nearest one's distance if that is more.", "known_errors": "No segregation energy has been checked against a measurement. Wider or longer cells moved ten guests' energies by 0.003 eV (3%) on average, and at most by 0.019. A search with about three times the starts, and harder shakes, changed one of 32 cases drawn at random by over 0.01 eV: an interstitial H, by 0.08. None of those guests had a lone pair.", "segregation_energy_on_the_site_nearest_the_fault's_middle_eV": {"r2SCAN": -0.406, "HSE06": -0.393, "PBEsol": -0.423}, "agreement": "The methods agree on the sign. They span 0.03, or 7% of their mean size.", "sites": [{"height_ang": -0.92, "segregation_energy_eV": {"r2SCAN": -0.406, "HSE06": -0.393, "PBEsol": -0.423}, "r2SCAN": {"without_the_guest": {"neighbours_ang": "1 Ga at 1.902, 1 Ga at 1.942, 1 Ga at 1.960, 1 Ga at 2.017", "bader_charge_e": -1.67}, "neighbours_ang": "1 Ga at 2.250, 1 Ga at 2.267, 1 Ga at 2.292, 1 Ga at 2.480", "move_off_the_site_ang": 0.51, "bader_charge_e": -1.05, "gap_on_a_mesh_that_misses_the_band_edges_eV": 2.76}}, {"height_ang": -2.49, "segregation_energy_eV": {"r2SCAN": 0.185, "HSE06": 0.199, "PBEsol": 0.186}, "r2SCAN": {"without_the_guest": {"neighbours_ang": "1 Ga at 1.914, 1 Ga at 1.936, 2 Ga at 1.947", "bader_charge_e": -1.66}, "neighbours_ang": "1 Ga at 2.221, 1 Ga at 2.246, 1 Ga at 2.252, 1 Ga at 2.262", "move_off_the_site_ang": 0.05, "bader_charge_e": -0.99, "gap_on_a_mesh_that_misses_the_band_edges_eV": 2.88}}, {"height_ang": -4.07, "segregation_energy_eV": {"r2SCAN": -0.008}, "r2SCAN": {"without_the_guest": {"neighbours_ang": "2 Ga at 1.944, 2 Ga at 1.953", "bader_charge_e": -1.67}, "neighbours_ang": "2 Ga at 2.254, 2 Ga at 2.264", "move_off_the_site_ang": 0.03, "bader_charge_e": -1.03, "gap_on_a_mesh_that_misses_the_band_edges_eV": 2.96}}, {"height_ang": -5.66, "segregation_energy_eV": {"r2SCAN": -0.015}, "r2SCAN": {"without_the_guest": {"neighbours_ang": "3 Ga at 1.946, 1 Ga at 1.954", "bader_charge_e": -1.67}, "neighbours_ang": "3 Ga at 2.256, 1 Ga at 2.265", "move_off_the_site_ang": 0.03, "bader_charge_e": -1.03, "gap_on_a_mesh_that_misses_the_band_edges_eV": 3.01}}, {"height_ang": -10.44, "segregation_energy_eV": {"r2SCAN": 0.001}, "r2SCAN": {"without_the_guest": {"neighbours_ang": "3 Ga at 1.946, 1 Ga at 1.953", "bader_charge_e": -1.67}, "neighbours_ang": "3 Ga at 2.255, 1 Ga at 2.264", "move_off_the_site_ang": 0.03, "bader_charge_e": -1.03, "gap_on_a_mesh_that_misses_the_band_edges_eV": 3.02}}, {"height_ang": 12.03, "role": "the reference", "stands_at_eV": 0.0, "r2SCAN": {"without_the_guest": {"neighbours_ang": "3 Ga at 1.946, 1 Ga at 1.953", "bader_charge_e": -1.67}, "neighbours_ang": "3 Ga at 2.255, 1 Ga at 2.264", "move_off_the_site_ang": 0.03, "bader_charge_e": -1.03, "gap_on_a_mesh_that_misses_the_band_edges_eV": 3.02}}], "relaxation_volume_at_the_reference_from_the_cell's_pressure_r2SCAN_ang3": 17.3, "clean_fault_r2SCAN": {"energy_mJ_per_m2": 1021, "expansion_along_the_normal_ang": 0.185, "volume_for_each_site_ang3": 11.47}, "perfect_crystal_r2SCAN": {"space_group": "P6_3mc (186)", "unstrained_cell_to_which_the_indices_refer": {"a_ang": 3.184, "b_ang": 3.184, "c_ang": 5.184, "alpha": 90.0, "beta": 90.0, "gamma": 120.0}, "bulk_modulus_at_fixed_shape_and_sites_GPa": 197, "unstrained_gap_eV": 2.37}, "structures_r2SCAN": {"about": "The atoms are those nearest the guest, in Å from it, with z along the fault's normal.", "cell_ang": [[10.369, 0.0, 0.0], [0.0, 11.029, 0.0], [-2.592, 0.0, 24.063]], "at_a_height_of_-0.92_ang": ["As 0.000 0.000 0.000", "Ga -0.797 0.568 -2.026", "Ga -0.805 -0.671 2.010", "Ga 2.230 -0.502 -0.161", "Ga -0.688 -2.378 -0.142", "N -0.030 2.347 -1.876", "N -0.026 -2.493 1.727", "Ga -0.659 3.087 -0.199", "N 2.659 0.405 -1.799", "N 2.677 -0.540 1.750", "Ga -3.223 -0.526 -0.165", "N -2.706 0.401 -1.803", "N -2.709 -0.562 1.765", "Ga 1.916 2.204 -1.760", "N -0.023 0.351 3.394", "N -0.034 -0.504 -3.418", "N -0.030 3.076 1.677", "Ga 1.927 -2.391 1.690", "N 2.621 -2.450 -0.157", "N -2.628 -2.444 -0.157"], "at_the_reference": ["As 0.000 0.000 0.000", "Ga -0.764 1.052 1.843", "Ga -0.764 1.052 -1.843", "Ga -0.763 -2.122 0.000", "Ga 2.264 -0.004 0.000", "Ga -3.203 -0.004 0.000", "N 2.666 0.941 -1.644", "N 2.666 0.941 1.644", "N 2.666 -1.899 0.000", "N -0.025 2.830 1.658", "N -0.025 2.830 -1.658", "N -0.025 -2.845 1.637", "N -0.025 -2.845 -1.637", "N -0.025 0.008 -3.292", "N -0.025 0.008 3.292", "N -2.692 0.944 1.650", "N -2.692 0.944 -1.650", "N -2.692 -1.905 0.000"]}, "run_times": ["r²SCAN relaxation of the perfect crystal, in the DFT code (4 atoms): 12 s on 8 vCPUs (AMD EPYC).", "a search of a boundary's structures on the learned potential PET-MAD (60 atoms): 46 s on 16 vCPUs (AMD EPYC).", "r²SCAN relaxation of a fault, with single points of it and of the perfect crystal, in the DFT code (60 atoms): 368 s on 16 vCPUs (AMD EPYC).", "a search of a guest's sites and forms on the learned potential PET-MAD (240 atoms): 210 s on 16 vCPUs (AMD EPYC).", "r²SCAN runs of the wide cell without a guest, in the DFT code, 2 runs (240 atoms): 38 to 142 s each on 16 vCPUs (AMD EPYC, Intel Xeon).", "r²SCAN relaxation and single point of a guest at one site, in the DFT code, 12 runs (240 atoms): 503 to 1,142 s each on 16 vCPUs (AMD EPYC, Intel Xeon).", "HSE06 single points on r²SCAN's structures, in the DFT code (240 atoms): 7,054 s on 32 vCPUs (AMD EPYC 9755).", "PBEsol search for the perfect crystal's volume, in the DFT code (4 atoms): 4 s on 8 vCPUs (AMD EPYC).", "PBEsol single points on r²SCAN's structures, in the DFT code, 3 runs (240 atoms): 215 to 1,900 s each on 16 vCPUs (AMD EPYC, Intel Xeon)."]}